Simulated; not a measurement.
{"formula": "Cu7AlSe8", "space_group": "C2", "property": "orbital make-up of the electronic states", "method": {"name": "r²SCAN, with Löwdin's projections of the states", "program": "our DFT code", "known_error": "In our tests on 61 crystals, our DFT code and VASP agreed within 0.05 eV on a centre and 1 point on a share nine times in ten, but another choice of orbitals often changes a share by 10 to 60% of itself, and typically moves a centre by 0.1 eV, or by 0.3 for an early metal's d and 0.7 for a metal's p."}, "notes": ["Our DFT code projects the states on free atoms' orbitals, made orthogonal by Löwdin's method, and our own script averages over energy, so counts and shares are approximate.", "A shell's centre is the mean energy of the middle 80% of its filled states, over all its element's atoms, and its marks are the means around their 10% and 90% points. Its count includes its share of the bonds, so a formally empty shell has one too.", "Energies are from the Fermi level, and states are counted down to −12 eV, or −17 for Al 3p and Se 4p. A shell may have gaps between its marks, so its centre is a mean and needn't be a level. Weight in a distant band can pull a mark far out, and the centre too.", "Densities of states are of both spins, and are converged to about 5%, except beside narrow peaks and in dips. Those at the Fermi level are averaged over about 0.1 eV, so beside a steep edge they take in its tail.", "The rest of the states lies in shells that aren't named, such as most elements' outer s, or in no orbital, as between the atoms. Most metals' empty p shells aren't projected on, so their neighbours' counts and shares take in part of that weight.", "These states are calculated without spin–orbit coupling, which would split Se 4p."], "structure": {"cell": {"a": 12.299, "b": 5.445, "c": 10.95, "beta": 116.42}, "sites": [["Cu", "2a", 0, 0, 0], ["Cu", "4c", -0.0007, 0.5099, 0.2474], ["Cu", "4c", 0.2484, 0.0234, 0.3729], ["Cu", "4c", 0.2498, 0.4975, 0.1249], ["Al", "2b", 0, 0.0145, 0.5], ["Se", "4c", 0.1207, 0.2583, 0.1832], ["Se", "4c", 0.1266, 0.755, 0.9402], ["Se", "4c", 0.1287, 0.2631, 0.6912], ["Se", "4c", 0.1253, 0.7621, 0.4347]], "relaxed_in": "r²SCAN", "starting_structure": "a guess, made by putting other elements into another crystal's structure, and relaxing or resizing it with learned potentials"}, "values": {"filled_shells": {"Cu 3d": {"electrons_per_atom": 9.6, "centre_eV": -2.49, "lower_mark_eV": -3.9, "upper_mark_eV": -1.1}, "Al 3p": {"electrons_per_atom": 1.7, "centre_eV": null, "lower_mark_eV": null, "upper_mark_eV": -1.4}, "Se 4p": {"electrons_per_atom": 4.7, "centre_eV": -3.24, "lower_mark_eV": -5.2, "upper_mark_eV": -0.5}}, "states_at_the_fermi_level_per_eV_per_atom": 0.69, "mean_states_per_eV_per_atom_in_ranges_from_the_fermi_level": {"−1.5 to 0 eV": 0.93, "−0.3 to 0 eV": 0.76, "0 to 0.3 eV": 0.6, "0 to 1.5 eV": 0.25}, "shares_at_the_fermi_level_percent": {"Se 4p": 59, "Cu 3d": 36, "Al 3p": 1, "the rest": 4}, "states_at_the_fermi_level_per_eV_per_atom_of_its_element": {"Cu 3d": 0.56, "Al 3p": 0.062, "Se 4p": 0.81}}, "ground_state": {"method": "r²SCAN", "program": "our DFT code", "energy_above_hull_meV_per_atom": 7, "magnetic_order": "none"}, "notes_on_the_results": {"notes": ["Part of Al 3p lies far down, among the s bands, which pull its lower mark down to −13.5 eV, and can pull its centre too, which comes out at −6.39 eV, so neither is given as a value.", "Within 1.5 eV of the Fermi level the density of states, per eV and atom and averaged over about 0.1 eV, is highest (1.16) at −1.45 eV. It stays above half of that from −2.68 to +0.18 eV, which reaches beyond those 1.5 eV. Within 1.5 eV of the Fermi level it is lowest (0.000) at the upper end of that range."]}, "run_times": {"this_property": ["Our DFT code, r²SCAN single point with density of states (16 atoms, 8×8×8 k-mesh, 14×14×14 k-mesh for the density of states): 17 min on 16 vCPUs (AMD EPYC)."]}}